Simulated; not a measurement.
{"material": "I4₁/amd LuVO₄(100) on I-42d AgGaTe₂(101)", "family": "junctions of semiconductors and insulators", "design": {"substrate": "AgGaTe2", "film": "LuVO4", "fit": 1}, "method": "One abrupt interface between two stoichiometric slabs in vacuum, at 0 K, with the film strained to the substrate. Each crystal was relaxed beforehand in r²SCAN+rVV10 in VASP. The learned potential PET-MAD ranked its faces and endings, and with D3 chose the arrangement, and but for a ferromagnet set the film's thinning and inner displacements and each slab's far face, which DFT holds as they are. r²SCAN+rVV10 in our DFT code (PAW, 480 eV, dipole correction) relaxed up to 6 Å on each side of the interface, and the same atoms of each slab alone, for up to three pairs of endings. The values are those of the pair with the highest work of separation less what its two cuts cost in the potential. Band edges are those of the unstrained bulk crystals in HSE06, plus any spin–orbit shift from r²SCAN in VASP, lined up by the atoms' potentials in each slab's middle, and followed to the interface along any field there.", "check_against_measurements": {"summary": "The valence offsets were compared with published measurements on 103 pairs, whatever face was measured, and the conduction offsets on 40, many of them derived from measured gaps. They were 0.91 and 0.93 eV off (root mean square). Half of the valence offsets were within 0.38 eV, but 19 missed by over 1 eV, and the worst by 3.9 eV. Sorted afterwards, those with a face that is said to be made neutral by a partly filled plane, or with a warning of a field, did no better than predicting no change, and those with a gap of over 6 eV were about 1.2 eV off. The work and the dipole are unchecked. About a fifth of the library was added after this comparison: most of its magnets, ordered alloys and semimetals, every crystal of over 24 atoms, and those with Pr, Nd or a noble gas.", "properties": {"valence offset": {"bar": "missed, with a mean error in a change of 0.92 eV, against a bar of 0.35 and 1.76 for predicting no change", "least_change_taken_as_resolved": "0.95 eV"}, "conduction offset": {"bar": "missed, with a mean error in a change of 0.70 eV, against a bar of 0.35 and 1.42 for predicting no change", "least_change_taken_as_resolved": "0.95 eV"}}}, "warnings": ["The 4f electrons of Lu are held in the core, as for a trivalent atom.", "Nothing tests whether the two crystals would react, or whether this interface could be grown. Other faces, endings or oxygen contents can give very different values."], "caution": "Some of these results are doubtful; see the notes after them.", "substrate": {"formula": "AgGaTe2", "space_group": "I-42d", "lattice_lengths_A": [6.32, 6.32, 12.068], "face": "(101)", "cells_in_the_ending": 1, "outer_planes_before_relaxing": "Te, Ga at 0.6 Å, Te at 1.3 Å, Ga at 2.0 Å", "hse06_gap_eV": 1.06, "spin_orbit_coupling_included": true, "bare_ionisation_energy_eV": 5.22, "bare_electron_affinity_eV": 4.16}, "film": {"formula": "LuVO4", "space_group": "I4_1/amd", "lattice_lengths_A": [6.945, 6.945, 6.195], "face": "(100)", "cells_in_the_ending": 1, "outer_planes_before_relaxing": "O₂, Lu₂V₂O₄ at 1.3 Å, O₂ at 2.6 Å", "hse06_gap_eV": 4.42, "spin_orbit_coupling_included": true, "bare_ionisation_energy_eV": 8.72, "bare_electron_affinity_eV": 4.29}, "fit": "2 cells of LuVO₄(100) on 2 of AgGaTe₂(101), with [001] along [010], in 86.1 Å² and 208 atoms; the film is strained by +2.0% and −1.9% in the plane and +0.0% along its normal", "values": {"valence_offset_eV": -3.77, "conduction_offset_eV": -0.4, "work_of_separation_J_per_m2": 0.3, "shortest_distance_across_A": 1.97, "interface_dipole_eV": -0.27, "alignment": "staggered (type II), with the lower conduction edge in LuVO₄ and the higher valence edge in AgGaTe₂"}, "standard_errors": {}, "definitions": {"valence_offset_eV": "The film's valence edge less the substrate's.", "conduction_offset_eV": "The film's conduction edge less the substrate's.", "work_of_separation_J_per_m2": "The energy to part the interface into two relaxed slabs, with the film still strained.", "shortest_distance_across_A": "The shortest distance between an atom of the substrate and one of the film.", "interface_dipole_eV": "How far joining raises the film's levels against the substrate's, from where a common vacuum level puts them."}, "search": ["the learned potential PET-MAD, with D3's dispersion, relaxed 32 placings of 2 pairs of endings, and has a work of separation of 0.31 J/m² for this one", "AgGaTe₂ ends, before relaxing and in one cell of its face, in Te, Ga at 0.6 Å, Te at 1.3 Å, Ga at 2.0 Å", "LuVO₄ ends, before relaxing and in one cell of its face, in O₂, Lu₂V₂O₄ at 1.3 Å, O₂ at 2.6 Å"], "other_endings": ["in the same DFT with AgGaTe₂ ending in Ag, Te at 0.7 Å, Ag at 1.4 Å, Te at 2.2 Å, which ranks 0.05 J/m² behind: valence offset −3.69 eV, conduction offset −0.33 eV, dipole −0.09 eV and work of separation 0.26 J/m²"], "bonding": "shortest distance across 1.97 Å (O–Ga, the film's atom first); contacts within 1.17 times their covalent radii and 0.7 Å of both atoms' shortest: O–Ga 1.2 per nm² at 1.97 Å, Lu–Te 2.3 per nm² at 3.30–3.55 Å", "structure": {"cell_A": [[6.32, 0.0, 0.0], [0.0, 13.622, 0.0], [0.0, 0.0, 56.0]], "symbols": "Ag Te Ag Te Ga Te Ga Te Ag Te Ag Te Ga Te Ga Te Ag Te Ag Te Ga Te Ga Te Ag Te Ag Te Ga Te Ga Te Ag Te Ag Te Ga Te Ga Te Ag Te Ag Te Ga Te Ga Te Ag Te Ag Te Ga Te Ga Te Ag Te Ag Te Ga Te Ga Te O O Lu Lu V V O O O O O O O O Lu Lu V V O O O O O O O O Lu Lu V V O O O O O O O O Lu Lu V V O O O O O O O O Lu Lu V V O O O O O O O O Lu Lu V V O O O O O O O O Lu Lu V V O O O O O O O O Lu Lu V V O O O O O O O O Lu Lu V V O O O O O O O O Lu Lu V V O O O O O O O O Lu Lu V V O O O O O O O O Lu Lu V V O O O O O O", "substrate_atoms": 64, "positions_from_the_learned_potential_A": [[6.15, 2.56, 7.33], [4.11, 4.02, 6.6], [5.97, 5.41, 8.03], [1.73, 1.2, 8.52], [3.24, 3.36, 8.96], [1.73, 5.39, 9.78], [0.01, 0.7, 10.46], [4.75, 2.71, 11.05], [6.32, 4.83, 11.86], [1.47, 0.09, 12.56], [3.16, 2.15, 13.26], [1.58, 4.28, 14.06], [3.16, 6.29, 14.66], [4.85, 1.55, 15.36], [6.32, 3.62, 16.06], [4.74, 5.64, 16.66], [3.16, 0.95, 17.46], [1.47, 3.02, 18.16], [3.16, 5.09, 18.86], [4.74, 0.4, 19.66], [6.32, 2.41, 20.26], [4.85, 4.48, 20.96], [6.32, 6.55, 21.66], [1.58, 1.76, 22.26], [3.11, 3.92, 23.12], [1.5, 6.1, 23.72], [0.17, 0.91, 24.51], [5.1, 3.3, 24.98], [0.04, 5.5, 25.85], [1.72, 0.62, 26.77], [2.91, 2.82, 26.19], [2.08, 4.9, 27.31], [3.0, 9.37, 7.33], [0.95, 10.84, 6.6], [2.81, 12.22, 8.03], [4.89, 8.01, 8.52], [0.09, 10.17, 8.96], [4.89, 12.2, 9.78], [3.17, 7.51, 10.46], [1.59, 9.52, 11.05], [3.16, 11.64, 11.86], [4.63, 6.9, 12.56], [6.32, 8.97, 13.26], [4.74, 11.09, 14.06], [6.32, 13.1, 14.66], [1.69, 8.36, 15.36], [3.16, 10.43, 16.06], [1.58, 12.45, 16.66], [6.32, 7.76, 17.46], [4.63, 9.83, 18.16], [0.0, 11.9, 18.86], [1.58, 7.21, 19.66], [3.16, 9.22, 20.26], [1.69, 11.29, 20.96], [3.16, 13.36, 21.66], [4.74, 8.57, 22.26], [0.0, 10.67, 23.09], [4.58, 12.71, 23.78], [3.36, 8.05, 24.67], [1.52, 10.08, 25.31], [3.03, 12.16, 25.85], [4.89, 7.38, 26.9], [6.31, 9.58, 27.39], [4.39, 11.32, 27.9], [3.53, 9.53, 49.4], [4.32, 6.13, 49.39], [6.27, 12.94, 48.06], [1.58, 9.53, 48.06], [4.69, 9.53, 48.22], [3.16, 12.94, 48.22], [5.86, 10.81, 48.28], [1.99, 11.66, 48.28], [5.85, 8.26, 48.27], [1.99, 7.4, 48.27], [4.21, 12.94, 46.84], [3.63, 9.53, 46.84], [0.43, 12.93, 45.95], [1.09, 9.53, 45.95], [3.18, 9.53, 44.67], [4.67, 12.94, 44.67], [1.52, 12.94, 44.63], [6.32, 9.54, 44.63], [2.64, 7.41, 44.64], [5.2, 8.25, 44.64], [2.64, 11.65, 44.63], [5.2, 10.82, 44.63], [1.09, 9.53, 43.33], [0.43, 12.94, 43.33], [3.59, 9.53, 42.48], [4.25, 6.13, 42.48], [6.3, 12.94, 41.17], [1.54, 9.53, 41.17], [4.69, 9.53, 41.17], [3.15, 12.94, 41.17], [5.84, 10.79, 41.17], [2.01, 11.68, 41.17], [5.84, 8.28, 41.17], [2.0, 7.38, 41.17], [4.25, 12.94, 39.86], [3.59, 9.54, 39.86], [0.43, 12.94, 39.0], [1.09, 9.54, 39.0], [3.14, 9.53, 37.69], [4.7, 12.94, 37.69], [1.53, 12.94, 37.69], [6.31, 9.54, 37.69], [2.68, 7.39, 37.7], [5.16, 8.28, 37.7], [2.68, 11.68, 37.69], [5.16, 10.79, 37.69], [1.09, 9.53, 36.39], [0.43, 12.94, 36.39], [3.59, 9.53, 35.53], [4.25, 6.13, 35.53], [6.32, 12.95, 34.23], [1.5, 9.53, 34.21], [4.68, 9.53, 34.23], [3.15, 12.94, 34.23], [5.8, 10.81, 34.17], [2.04, 11.64, 34.21], [5.8, 8.26, 34.21], [2.03, 7.41, 34.24], [4.23, 12.96, 32.91], [3.57, 9.49, 32.91], [0.45, 13.01, 32.06], [1.12, 9.43, 31.89], [3.19, 9.53, 30.81], [4.75, 12.96, 30.79], [1.54, 12.93, 30.73], [6.29, 9.51, 30.64], [2.68, 7.44, 30.52], [5.13, 8.27, 30.63], [2.65, 11.61, 30.76], [5.21, 10.79, 30.86], [0.83, 9.55, 29.13], [0.44, 12.88, 29.51], [3.53, 2.72, 49.4], [4.32, 12.94, 49.39], [6.27, 6.13, 48.06], [1.58, 2.72, 48.06], [4.69, 2.72, 48.22], [3.16, 6.13, 48.22], [5.86, 4.0, 48.28], [1.99, 4.85, 48.28], [5.85, 1.45, 48.27], [1.99, 0.59, 48.27], [4.21, 6.12, 46.84], [3.63, 2.72, 46.84], [0.43, 6.12, 45.95], [1.09, 2.72, 45.95], [3.18, 2.72, 44.67], [4.67, 6.13, 44.67], [1.52, 6.13, 44.63], [6.32, 2.72, 44.63], [2.64, 0.6, 44.64], [5.2, 1.44, 44.64], [2.64, 4.84, 44.63], [5.2, 4.01, 44.63], [1.09, 2.72, 43.33], [0.43, 6.13, 43.33], [3.59, 2.72, 42.48], [4.25, 12.94, 42.48], [6.3, 6.13, 41.17], [1.54, 2.72, 41.17], [4.69, 2.72, 41.17], [3.15, 6.13, 41.17], [5.84, 3.98, 41.17], [2.01, 4.87, 41.17], [5.84, 1.47, 41.17], [2.0, 0.57, 41.17], [4.25, 6.13, 39.86], [3.59, 2.72, 39.86], [0.43, 6.13, 39.0], [1.09, 2.73, 39.0], [3.14, 2.72, 37.69], [4.7, 6.13, 37.69], [1.53, 6.13, 37.69], [6.31, 2.72, 37.69], [2.68, 0.57, 37.7], [5.16, 1.47, 37.7], [2.68, 4.87, 37.69], [5.16, 3.98, 37.69], [1.09, 2.72, 36.39], [0.43, 6.13, 36.39], [3.59, 2.72, 35.53], [4.25, 12.94, 35.53], [0.0, 6.13, 34.23], [1.5, 2.72, 34.22], [4.68, 2.72, 34.23], [3.15, 6.13, 34.23], [5.79, 4.01, 34.22], [2.04, 4.84, 34.22], [5.8, 1.44, 34.24], [2.03, 0.6, 34.24], [4.23, 6.15, 32.91], [3.58, 2.71, 32.92], [0.45, 6.2, 32.06], [1.03, 2.72, 32.04], [3.09, 2.72, 30.83], [4.7, 6.1, 30.8], [1.5, 6.17, 30.69], [6.3, 2.72, 30.66], [2.72, 0.57, 30.6], [5.15, 1.45, 30.6], [2.64, 4.86, 30.71], [5.11, 3.99, 30.57], [1.14, 2.67, 29.48], [0.33, 6.15, 29.52]], "relaxed_positions_A": [[6.15, 2.56, 7.33], [4.11, 4.02, 6.6], [5.97, 5.41, 8.03], [1.73, 1.2, 8.52], [3.24, 3.36, 8.96], [1.73, 5.39, 9.78], [0.01, 0.7, 10.46], [4.75, 2.71, 11.05], [6.32, 4.83, 11.86], [1.47, 0.09, 12.56], [3.16, 2.15, 13.26], [1.58, 4.28, 14.06], [3.16, 6.29, 14.66], [4.85, 1.55, 15.36], [6.32, 3.62, 16.06], [4.74, 5.64, 16.66], [3.16, 0.95, 17.46], [1.47, 3.02, 18.16], [3.16, 5.09, 18.86], [4.74, 0.4, 19.66], [6.32, 2.41, 20.26], [4.85, 4.48, 20.96], [6.32, 6.55, 21.66], [1.58, 1.76, 22.26], [3.16, 3.9, 23.14], [1.51, 6.09, 23.73], [0.2, 0.89, 24.51], [5.14, 3.28, 25.02], [0.05, 5.51, 25.86], [1.75, 0.6, 26.76], [2.92, 2.81, 26.14], [2.09, 4.86, 27.33], [3.0, 9.37, 7.33], [0.95, 10.84, 6.6], [2.81, 12.22, 8.03], [4.89, 8.01, 8.52], [0.09, 10.17, 8.96], [4.89, 12.2, 9.78], [3.17, 7.51, 10.46], [1.59, 9.52, 11.05], [3.16, 11.64, 11.86], [4.63, 6.9, 12.56], [6.32, 8.97, 13.26], [4.74, 11.09, 14.06], [6.32, 13.1, 14.66], [1.69, 8.36, 15.36], [3.16, 10.43, 16.06], [1.58, 12.45, 16.66], [6.32, 7.76, 17.46], [4.63, 9.83, 18.16], [0.0, 11.9, 18.86], [1.58, 7.21, 19.66], [3.16, 9.22, 20.26], [1.69, 11.29, 20.96], [3.16, 13.36, 21.66], [4.74, 8.57, 22.26], [0.02, 10.66, 23.08], [4.59, 12.7, 23.78], [3.39, 8.03, 24.69], [1.53, 10.07, 25.32], [3.05, 12.15, 25.82], [4.89, 7.39, 26.95], [6.3, 9.6, 27.38], [4.35, 11.3, 27.92], [3.53, 9.54, 49.34], [4.32, 6.13, 49.34], [6.27, 12.94, 48.01], [1.58, 9.54, 48.0], [4.68, 9.54, 48.17], [3.16, 12.94, 48.17], [5.86, 10.81, 48.23], [1.99, 11.67, 48.23], [5.85, 8.26, 48.22], [1.99, 7.41, 48.22], [4.21, 12.94, 46.78], [3.63, 9.54, 46.79], [0.43, 12.94, 45.89], [1.09, 9.54, 45.9], [3.17, 9.54, 44.62], [4.67, 12.94, 44.62], [1.52, 12.94, 44.58], [6.32, 9.54, 44.58], [2.64, 7.42, 44.58], [5.2, 8.25, 44.58], [2.64, 11.66, 44.58], [5.2, 10.82, 44.58], [1.09, 9.54, 43.28], [0.43, 12.94, 43.28], [3.59, 9.54, 42.42], [4.25, 6.13, 42.42], [6.3, 12.94, 41.12], [1.54, 9.54, 41.12], [4.69, 9.54, 41.12], [3.15, 12.94, 41.12], [5.84, 10.8, 41.12], [2.0, 11.69, 41.12], [5.83, 8.28, 41.11], [2.0, 7.39, 41.12], [4.25, 12.94, 39.81], [3.59, 9.54, 39.81], [0.43, 12.94, 38.95], [1.09, 9.54, 38.95], [3.14, 9.54, 37.64], [4.7, 12.94, 37.64], [1.53, 12.94, 37.64], [6.31, 9.54, 37.64], [2.68, 7.39, 37.65], [5.16, 8.28, 37.65], [2.67, 11.69, 37.64], [5.16, 10.79, 37.64], [1.09, 9.54, 36.34], [0.43, 12.94, 36.34], [3.59, 9.54, 35.48], [4.25, 6.13, 35.48], [6.3, 12.95, 34.17], [1.51, 9.53, 34.14], [4.69, 9.53, 34.18], [3.14, 12.94, 34.19], [5.81, 10.82, 34.15], [2.02, 11.65, 34.18], [5.81, 8.26, 34.18], [2.02, 7.42, 34.21], [4.23, 12.96, 32.88], [3.57, 9.5, 32.89], [0.43, 13.02, 32.06], [1.14, 9.44, 31.9], [3.19, 9.55, 30.78], [4.74, 12.96, 30.75], [1.53, 12.94, 30.73], [6.28, 9.52, 30.66], [2.67, 7.45, 30.54], [5.12, 8.27, 30.65], [2.64, 11.62, 30.77], [5.2, 10.8, 30.9], [0.82, 9.58, 29.17], [0.42, 12.88, 29.51], [3.53, 2.72, 49.34], [4.32, 12.95, 49.34], [6.27, 6.13, 48.01], [1.58, 2.73, 48.0], [4.68, 2.73, 48.17], [3.16, 6.13, 48.17], [5.86, 4.0, 48.23], [1.99, 4.86, 48.23], [5.85, 1.45, 48.22], [1.99, 0.59, 48.22], [4.21, 6.13, 46.78], [3.63, 2.73, 46.79], [0.43, 6.13, 45.89], [1.09, 2.73, 45.9], [3.17, 2.73, 44.62], [4.67, 6.13, 44.62], [1.52, 6.13, 44.58], [6.32, 2.73, 44.58], [2.64, 0.6, 44.58], [5.2, 1.44, 44.58], [2.64, 4.85, 44.58], [5.2, 4.01, 44.58], [1.09, 2.73, 43.28], [0.43, 6.13, 43.28], [3.59, 2.72, 42.42], [4.25, 12.95, 42.42], [6.3, 6.13, 41.12], [1.54, 2.73, 41.12], [4.69, 2.73, 41.12], [3.15, 6.13, 41.12], [5.84, 3.98, 41.12], [2.0, 4.88, 41.12], [5.83, 1.47, 41.11], [2.0, 0.58, 41.12], [4.25, 6.13, 39.81], [3.59, 2.73, 39.81], [0.43, 6.13, 38.95], [1.09, 2.73, 38.95], [3.14, 2.73, 37.64], [4.7, 6.13, 37.64], [1.53, 6.13, 37.64], [6.31, 2.73, 37.64], [2.68, 0.58, 37.65], [5.16, 1.47, 37.65], [2.67, 4.88, 37.64], [5.16, 3.98, 37.64], [1.09, 2.73, 36.34], [0.43, 6.13, 36.34], [3.59, 2.72, 35.48], [4.25, 12.95, 35.48], [-0.02, 6.13, 34.18], [1.51, 2.72, 34.16], [4.68, 2.73, 34.18], [3.13, 6.13, 34.19], [5.79, 4.02, 34.18], [2.02, 4.85, 34.2], [5.8, 1.45, 34.2], [2.02, 0.61, 34.21], [4.22, 6.15, 32.87], [3.57, 2.72, 32.88], [0.43, 6.19, 32.06], [1.03, 2.73, 32.03], [3.07, 2.73, 30.79], [4.68, 6.11, 30.76], [1.49, 6.17, 30.7], [6.28, 2.73, 30.67], [2.72, 0.58, 30.6], [5.12, 1.45, 30.6], [2.64, 4.87, 30.71], [5.09, 4.0, 30.57], [1.12, 2.67, 29.49], [0.33, 6.15, 29.53]], "largest_force_eV_per_A": 0.024}, "notes_on_the_results": {"known_limit": "Where our DFT code holds a lanthanide's 4f shell in the core, it uses pslibrary's PAW files with an added f projector. That projector was set by agreement with VASP, so a repeat in VASP isn't wholly independent. Where a line on other endings gives only their values, their warnings weren't printed. Such an ending may have a field, charge in its bands, next to no gap or rearranged atoms, as about half of those in a test of junctions did. Our DFT code often warns that a k-mesh, which is shifted off Γ, lacks the crystal's symmetry. For 107 bulk crystals with that warning, the HSE06 gaps were within 0.1 eV of VASP's. Its effect on the slabs is untested."}, "run_times": ["structure search with the learned potential PET-MAD and D3 (208 atoms): 539 s on 16 vCPUs (AMD EPYC).", "r²SCAN+rVV10 potentials and edges of a bulk crystal in our DFT code (8 atoms): 8 s on 16 vCPUs (AMD EPYC).", "HSE06 band edges of a bulk crystal in our DFT code (8 atoms): 13 s on 16 vCPUs (AMD EPYC).", "r²SCAN+rVV10 potentials and edges of a bulk crystal in our DFT code (12 atoms): 6 s on 16 vCPUs (AMD EPYC).", "HSE06 band edges of a bulk crystal in our DFT code (12 atoms): 53 s on 16 vCPUs (AMD EPYC).", "r²SCAN+rVV10 relaxation of a slab in our DFT code, 2 runs (208 atoms): 3,783 to 4,722 s each on 60 vCPUs (AMD EPYC, Intel Xeon).", "r²SCAN+rVV10 single point of a slab in our DFT code, 2 runs (208 atoms): 785 to 827 s each on 60 vCPUs (AMD EPYC).", "r²SCAN+rVV10 relaxation of a slab in our DFT code, 2 runs (64 atoms): 113 to 174 s each on 16 vCPUs (AMD EPYC, Intel Xeon).", "r²SCAN+rVV10 single point of a slab in our DFT code, 2 runs (64 atoms): 44 to 52 s each on 16 vCPUs (AMD EPYC).", "r²SCAN+rVV10 relaxation of a slab in our DFT code (144 atoms): 2,122 s on 16 vCPUs (Intel Xeon).", "r²SCAN+rVV10 single point of a slab in our DFT code (144 atoms): 359 s on 16 vCPUs (AMD EPYC)."]}